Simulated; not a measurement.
{"series": "Ordered monolayers: R = 1H,1H,2H,2H-perfluorodecyl; bare Pt(111); 3.00 molecules per nm²", "what_changes": "the head", "about": "These values are gathered from the members' own records, and the series may have further members that aren't given here. A pair of members is compared in the methods that have both. The methods disagree on it if two put it in opposite orders, each by more than any stated margin, and it's otherwise too close to tell if one is within that margin. Signs are counted likewise. A percentage is null where the mean size is within the margin. Agreement between methods doesn't show that they're right.", "quantities": [{"quantity": "the energy of the equation, per molecule, in eV", "methods_and_checks": ["Plane-wave PAW DFT in VASP 6.6.1, at 0 K with no vibrations. rev-vdW-DF2 relaxed the structures, and r²SCAN+rVV10, optB88-vdW and BEEF-vdW are single points on those. These calculations missed our marks against measured monolayers, as their changes of work function are off by 69 to 87%, mostly too negative, and their energies are unchecked. A second, harder search of 55 random layers found a packing over 0.1 eV lower for 3 of them, by up to 0.3 eV (16%). It moved their changes of work function, which depend strongly on the packing, by about 0.14 eV (12%) on average, and by up to 1.6 eV."], "members": [{"member": "R–COOH → RCOO* + ½ H₂", "rev-vdW-DF2": -0.91, "r²SCAN+rVV10": -1.32, "optB88-vdW": -1.47, "BEEF-vdW": -0.74}, {"member": "R–C≡CH → RCC* + ½ H₂", "rev-vdW-DF2": -2.1, "r²SCAN+rVV10": -2.65, "optB88-vdW": -2.43, "BEEF-vdW": -1.64}, {"member": "R–NH₂ → RNH₂*", "rev-vdW-DF2": -1.85, "r²SCAN+rVV10": -2.29, "optB88-vdW": -2.35, "BEEF-vdW": -1.45}, {"member": "R–OH → RO* + ½ H₂", "rev-vdW-DF2": -0.16, "r²SCAN+rVV10": -0.47, "optB88-vdW": -0.68, "BEEF-vdW": -0.02}, {"member": "R–PO(OH)₂ → RPO₃* + H₂", "rev-vdW-DF2": -0.46, "r²SCAN+rVV10": -0.9, "optB88-vdW": -1.01, "BEEF-vdW": -0.11}, {"member": "R–PO(OH)₂ → RPO₃H* + ½ H₂", "rev-vdW-DF2": -1.45, "r²SCAN+rVV10": -1.91, "optB88-vdW": -2.05, "BEEF-vdW": -1.12}, {"member": "R–SH → RS* + ½ H₂", "rev-vdW-DF2": -2.16, "r²SCAN+rVV10": -2.59, "optB88-vdW": -2.59, "BEEF-vdW": -1.78}, {"member": "R–SO₃H → RSO₃* + ½ H₂", "rev-vdW-DF2": -1.03, "r²SCAN+rVV10": -1.51, "optB88-vdW": -1.64, "BEEF-vdW": -0.8}], "agreement": {"margin": 0.1, "all methods": {"on_each_member's_sign": {"agree": 7, "disagree": 0, "too_close_to_tell": 1}, "on_each_pair's_order": {"agree": 24, "disagree": 0, "too_close_to_tell": 4}}, "r²SCAN+rVV10 against rev-vdW-DF2": {"on_each_member's_sign": {"agree": 8, "disagree": 0}, "on_each_pair's_order": {"agree": 27, "disagree": 0, "too_close_to_tell": 1}, "mean_difference": -0.44, "mean_absolute_difference_as_percent_of_the_mean_size": 34.8, "mean_absolute_difference_in_changes_between_members_as_percent_of_their_mean_size": 8.3}, "optB88-vdW against rev-vdW-DF2": {"on_each_member's_sign": {"agree": 8, "disagree": 0}, "on_each_pair's_order": {"agree": 26, "disagree": 0, "too_close_to_tell": 2}, "mean_difference": -0.512, "mean_absolute_difference_as_percent_of_the_mean_size": 40.5, "mean_absolute_difference_in_changes_between_members_as_percent_of_their_mean_size": 11.9}, "BEEF-vdW against rev-vdW-DF2": {"on_each_member's_sign": {"agree": 7, "disagree": 0, "too_close_to_tell": 1}, "on_each_pair's_order": {"agree": 25, "disagree": 0, "too_close_to_tell": 3}, "mean_difference": 0.308, "mean_absolute_difference_as_percent_of_the_mean_size": 24.3, "mean_absolute_difference_in_changes_between_members_as_percent_of_their_mean_size": 15.2}}}, {"quantity": "the change of work function, in eV", "methods_and_checks": ["Plane-wave PAW DFT in VASP 6.6.1, at 0 K with no vibrations. rev-vdW-DF2 relaxed the structures, and r²SCAN+rVV10, optB88-vdW and BEEF-vdW are single points on those. These calculations missed our marks against measured monolayers, as their changes of work function are off by 69 to 87%, mostly too negative, and their energies are unchecked. A second, harder search of 55 random layers found a packing over 0.1 eV lower for 3 of them, by up to 0.3 eV (16%). It moved their changes of work function, which depend strongly on the packing, by about 0.14 eV (12%) on average, and by up to 1.6 eV."], "members": [{"member": "R–COOH → RCOO* + ½ H₂", "rev-vdW-DF2": -0.06, "r²SCAN+rVV10": -0.04, "optB88-vdW": -0.01, "BEEF-vdW": 0.11}, {"member": "R–C≡CH → RCC* + ½ H₂", "rev-vdW-DF2": -0.5, "r²SCAN+rVV10": -0.52, "optB88-vdW": -0.46, "BEEF-vdW": -0.35}, {"member": "R–NH₂ → RNH₂*", "rev-vdW-DF2": -1.34, "r²SCAN+rVV10": -1.35, "optB88-vdW": -1.32, "BEEF-vdW": -1.24}, {"member": "R–OH → RO* + ½ H₂", "rev-vdW-DF2": -0.34, "r²SCAN+rVV10": -0.25, "optB88-vdW": -0.29, "BEEF-vdW": -0.16}, {"member": "R–PO(OH)₂ → RPO₃* + H₂", "rev-vdW-DF2": 0.57, "r²SCAN+rVV10": 0.66, "optB88-vdW": 0.63, "BEEF-vdW": 0.79}, {"member": "R–PO(OH)₂ → RPO₃H* + ½ H₂", "rev-vdW-DF2": -0.15, "r²SCAN+rVV10": -0.11, "optB88-vdW": -0.1, "BEEF-vdW": 0.02}, {"member": "R–SH → RS* + ½ H₂", "rev-vdW-DF2": -0.3, "r²SCAN+rVV10": -0.28, "optB88-vdW": -0.27, "BEEF-vdW": -0.15}, {"member": "R–SO₃H → RSO₃* + ½ H₂", "rev-vdW-DF2": -0.23, "r²SCAN+rVV10": -0.18, "optB88-vdW": -0.18, "BEEF-vdW": -0.02}], "agreement": {"margin": 0.3, "all methods": {"on_each_member's_sign": {"agree": 3, "disagree": 0, "too_close_to_tell": 5}, "on_each_pair's_order": {"agree": 15, "disagree": 0, "too_close_to_tell": 13}}, "r²SCAN+rVV10 against rev-vdW-DF2": {"on_each_member's_sign": {"agree": 3, "disagree": 0, "too_close_to_tell": 5}, "on_each_pair's_order": {"agree": 15, "disagree": 0, "too_close_to_tell": 13}, "mean_difference": 0.035, "mean_absolute_difference_as_percent_of_the_mean_size": 9.7, "mean_absolute_difference_in_changes_between_members_as_percent_of_their_mean_size": 8.5}, "optB88-vdW against rev-vdW-DF2": {"on_each_member's_sign": {"agree": 3, "disagree": 0, "too_close_to_tell": 5}, "on_each_pair's_order": {"agree": 15, "disagree": 0, "too_close_to_tell": 13}, "mean_difference": 0.0438, "mean_absolute_difference_as_percent_of_the_mean_size": 10.0, "mean_absolute_difference_in_changes_between_members_as_percent_of_their_mean_size": 2.5}, "BEEF-vdW against rev-vdW-DF2": {"on_each_member's_sign": {"agree": 3, "disagree": 0, "too_close_to_tell": 5}, "on_each_pair's_order": {"agree": 15, "disagree": 0, "too_close_to_tell": 13}, "mean_difference": 0.169, "mean_absolute_difference_as_percent_of_the_mean_size": 38.7, "mean_absolute_difference_in_changes_between_members_as_percent_of_their_mean_size": 7.6}}}]}